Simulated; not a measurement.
{"property": "segregation of a dopant, solute or vacancy to a planar fault", "host": "BN", "host_structure": "zinc-blende", "fault": "intrinsic stacking fault on (1 1 1)", "guest": "interstitial Li, at a charge of +1", "series": ["Interstitials at the intrinsic stacking fault on (1 1 1) in zinc-blende BN"], "definition": "A segregation energy is that of the cell with the guest at a site, less that with it at the reference, 9.7 Å from the fault's middle. A negative one means that the fault binds the guest. The cell has a uniform background of opposite charge, and no free carriers. The record is for this charge alone, which needn't be the stable one. The fault is polar: in r²SCAN an electron's potential energy steps by +0.083 eV across it, as the height rises towards the cation face. So a positive guest lies 0.083 eV higher anywhere below the fault, until free carriers screen the step. Its energies are shifted to count from the crystal on the other side, with the repeated cell's own field taken out. Every method takes r²SCAN's step, so they agree more than they otherwise would.", "method": "r²SCAN, with plane waves and PAW, in a fixed periodic cell of 264 sites, in which the faults lie 23 Å apart and the guest 8.8 Å from its images. The learned potential PET-MAD, which knows no charge, relaxed 45 starts, in the empty spheres and bonds near the fault and far from it. r²SCAN relaxed every atom from 23 starts, among them the potential's lowest forms, shaken and without symmetry. The plane waves faded out smoothly about a cutoff of 510 eV, with Gaussian smearing of 0.01 eV, and energies are taken to zero width. The k-mesh was 3×3×1, shifted off Γ. The DFT code's search for lower electronic states ran on each final structure, and included magnetic ones. HSE06 and PBEsol repeated the main sites as single points on r²SCAN's structures, at 480 and 480 eV. The structures were scaled by 0.999 for PBEsol, which brings the pure host to that functional's own volume. There is no spin–orbit coupling, and no vibration or temperature. Neighbours are listed out to 1.91 Å, or to 1.22 times the nearest one's distance if that is more.", "known_errors": "No segregation energy has been checked against a measurement. Wider or longer cells moved ten guests' energies by 0.003 eV (3%) on average, and at most by 0.019. A search with about three times the starts, and harder shakes, changed one of 32 cases drawn at random by over 0.01 eV: an interstitial H, by 0.08. None of those guests had a lone pair.", "segregation_energy_on_the_lowest_site_found_in_the_fault's_own_layers_eV": {"r2SCAN": -0.657, "HSE06": -0.652, "PBEsol": -0.655}, "agreement": "The methods agree on the sign. They span 0.005, or 1% of their mean size.", "sites": [{"height_ang": 1.05, "segregation_energy_eV": {"r2SCAN": -0.657, "HSE06": -0.652, "PBEsol": -0.655}, "r2SCAN": {"neighbours_ang": "3 N at 1.712, 3 B at 1.778, 3 N at 1.976, 3 B at 2.041", "bader_charge_e": 0.83, "gap_on_a_mesh_that_misses_the_band_edges_eV": 5.29}}, {"height_ang": -1.05, "segregation_energy_eV": {"r2SCAN": -0.609}, "r2SCAN": {"neighbours_ang": "3 N at 1.710, 3 B at 1.779, 3 N at 1.977, 3 B at 2.042", "bader_charge_e": 0.83, "gap_on_a_mesh_that_misses_the_band_edges_eV": 5.17}}, {"height_ang": -2.88, "segregation_energy_eV": {"r2SCAN": 0.064}, "r2SCAN": {"neighbours_ang": "4 N at 1.617, 6 B at 1.900", "bader_charge_e": 0.81, "gap_on_a_mesh_that_misses_the_band_edges_eV": 5.0}}, {"height_ang": 2.89, "segregation_energy_eV": {"r2SCAN": 0.322}, "r2SCAN": {"neighbours_ang": "4 B at 1.695, 6 N at 1.827", "bader_charge_e": 0.81, "gap_on_a_mesh_that_misses_the_band_edges_eV": 5.17}}, {"height_ang": -3.39, "segregation_energy_eV": {"r2SCAN": 0.416}, "r2SCAN": {"neighbours_ang": "4 B at 1.696, 3 N at 1.823, 3 N at 1.830", "bader_charge_e": 0.81, "gap_on_a_mesh_that_misses_the_band_edges_eV": 4.95}}, {"height_ang": 3.41, "segregation_energy_eV": {"r2SCAN": -0.014}, "r2SCAN": {"neighbours_ang": "4 N at 1.618, 6 B at 1.899", "bader_charge_e": 0.81, "gap_on_a_mesh_that_misses_the_band_edges_eV": 5.12}}, {"height_ang": -4.97, "segregation_energy_eV": {"r2SCAN": 0.081}, "r2SCAN": {"neighbours_ang": "4 N at 1.617, 6 B at 1.899", "bader_charge_e": 0.81, "gap_on_a_mesh_that_misses_the_band_edges_eV": 4.87}}, {"height_ang": 4.98, "segregation_energy_eV": {"r2SCAN": 0.345}, "r2SCAN": {"neighbours_ang": "4 B at 1.695, 3 N at 1.824, 3 N at 1.830", "bader_charge_e": 0.81, "gap_on_a_mesh_that_misses_the_band_edges_eV": 5.0}}, {"height_ang": 9.14, "segregation_energy_eV": {"r2SCAN": 0.347}, "r2SCAN": {"neighbours_ang": "4 B at 1.695, 3 N at 1.824, 3 N at 1.829", "bader_charge_e": 0.81, "gap_on_a_mesh_that_misses_the_band_edges_eV": 4.79}}, {"height_ang": -9.65, "segregation_energy_eV": {"r2SCAN": 0.43}, "r2SCAN": {"neighbours_ang": "4 B at 1.695, 3 N at 1.824, 3 N at 1.829", "bader_charge_e": 0.81, "gap_on_a_mesh_that_misses_the_band_edges_eV": 4.73}}, {"height_ang": 9.66, "role": "the reference", "stands_at_eV": 0.0, "r2SCAN": {"neighbours_ang": "4 N at 1.617, 6 B at 1.899", "bader_charge_e": 0.81, "gap_on_a_mesh_that_misses_the_band_edges_eV": 4.79}}, {"height_ang": -11.22, "segregation_energy_eV": {"r2SCAN": 0.083}, "r2SCAN": {"neighbours_ang": "4 N at 1.617, 6 B at 1.899", "bader_charge_e": 0.81, "gap_on_a_mesh_that_misses_the_band_edges_eV": 4.75}}], "clean_fault_r2SCAN": {"energy_mJ_per_m2": 208, "expansion_along_the_normal_ang": 0.037, "volume_for_each_site_ang3": 5.89}, "perfect_crystal_r2SCAN": {"space_group": "F-43m (216)", "unstrained_cell_to_which_the_indices_refer": {"a_ang": 3.61, "b_ang": 3.61, "c_ang": 3.61, "alpha": 90.0, "beta": 90.0, "gamma": 90.0}, "bulk_modulus_at_fixed_shape_and_sites_GPa": 391, "unstrained_gap_eV": 5.0}, "structures_r2SCAN": {"about": "The atoms are those nearest the guest, in Å from it, with z along the fault's normal.", "cell_ang": [[7.657, -4.421, 0.0], [0.0, 8.842, 0.0], [0.0, 0.0, 22.962]], "at_a_height_of_1.05_ang": ["Li 0.000 0.000 0.000", "N 1.307 -0.755 0.807", "N -1.307 -0.755 0.807", "N 0.000 1.509 0.807", "B 1.362 -0.786 -0.830", "B -1.362 -0.786 -0.830", "B 0.000 1.572 -0.830", "N 0.000 -1.480 -1.308", "N 1.282 0.740 -1.308", "N -1.282 0.740 -1.308", "B 0.000 -1.522 1.360", "B 1.318 0.761 1.360", "B -1.318 0.761 1.360"], "at_the_reference": ["Li 0.000 0.000 0.000", "N -1.319 -0.761 0.543", "N 0.000 1.524 0.543", "N 1.319 -0.762 0.543", "N 0.000 0.000 -1.618", "B -1.341 -0.774 -1.097", "B 0.000 1.548 -1.097", "B 1.341 -0.774 -1.097", "B 0.000 -1.546 1.103", "B 1.339 0.773 1.103", "B -1.339 0.774 1.103"]}, "run_times": ["r²SCAN relaxation of the perfect crystal, in the DFT code (2 atoms): 6 s on 8 vCPUs (AMD EPYC).", "r²SCAN relaxation of a fault, with single points of it and of the perfect crystal, in the DFT code, 2 runs (22 to 46 atoms): 34 to 106 s each on 16 vCPUs (AMD EPYC).", "a search of a guest's sites and forms on the learned potential PET-MAD (264 atoms): 415 s on 16 vCPUs (Intel Xeon).", "r²SCAN runs of the wide cell without a guest, in the DFT code, 2 runs (264 atoms): 66 to 67 s each on 16 vCPUs (AMD EPYC, Intel Xeon).", "r²SCAN relaxation and single point of a guest at one site, in the DFT code, 23 runs (265 atoms): 203 to 1,363 s each on 16 vCPUs (AMD EPYC, Intel Xeon).", "HSE06 single points on r²SCAN's structures, in the DFT code (265 atoms): 39 s on one H100.", "PBEsol search for the perfect crystal's volume, in the DFT code (2 atoms): 4 s on 8 vCPUs (AMD EPYC).", "PBEsol single points on r²SCAN's structures, in the DFT code, 2 runs (265 atoms): 63 to 266 s each on 16 vCPUs (AMD EPYC, Intel Xeon)."]}